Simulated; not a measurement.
{"series": "Reactions of TiF4 in the gas: insertion at Ti–F", "what_changes": "the other molecule", "about": "These values are gathered from the members' own records, and the series may have further members that aren't given here. A pair of members is compared in the methods that have both. The methods disagree on it if two put it in opposite orders, each by more than any stated margin, and it's otherwise too close to tell if one is within that margin. Signs are counted likewise. A percentage is null where the mean size is within the margin. Agreement between methods doesn't show that they're right.", "quantities": [{"quantity": "the reaction's enthalpy at 298 K, in kJ/mol", "methods_and_checks": ["Single points in def2-TZVPD in PySCF, on ωB97X-D3(BJ) structures (or in a few cases ωB97X-V's) that the learned potential OrbMol-v2 proposed, with harmonic thermal terms. Each is one reaction of free molecules in the gas, which was listed by rule, and the pair may react faster in another way. Against measurements on small molecules, ωB97M-V missed three of our five marks. Its reaction enthalpies are off by 7 kJ/mol on average (8%) in 27 cases with no transition metal, which passed, and by 20 (24%) in 14 with one, which missed. Its 16 rates of abstraction are off threefold on average, which passed. Its 12 other rates are off twentyfold, and their changes between like cases by 106%, which missed. The worst are its only two of transition metals: Ti(NMe2)4 with NH3 is ten million times too slow, for no known reason, and Fe(CO)4 with H2, which changes spin, 20,000 times too fast. Its 20 activation energies are off by 7 kJ/mol (42%), which missed. In that order CCSD(T), which lacks that Ti case, is off by 6%, 16%, elevenfold, eightfold and 21%. Four more cases have no calculated rate. Nearly all the rates are of silanes and germanes, and none is of Mo, W, Ru, Rh or Ir, nor of an exchange between centres, a silylation, an addition to an oxo or a transfer of O."], "members": [{"member": "TiF4 + GeH2 → Ti(GeH2F)F3", "note": "Its own record has doubts.", "ωB97M-V": -42.6, "PW6B95-D3(BJ)": -50.4, "PBE0-D3(BJ)": -52.9, "r²SCAN-D4": -62.6}, {"member": "TiF4 + SiCl2 → Ti(SiCl2F)F3", "note": "Its own record has doubts.", "ωB97M-V": -75.9, "PW6B95-D3(BJ)": -82.0, "PBE0-D3(BJ)": -90.1, "r²SCAN-D4": -87.4}, {"member": "TiF4 + SiF2 → Ti(SiF3)F3", "note": "Its own record has doubts.", "ωB97M-V": -68.1, "PW6B95-D3(BJ)": -77.1, "PBE0-D3(BJ)": -85.6, "r²SCAN-D4": -85.0}, {"member": "TiF4 + SiH2 → Ti(SiH2F)F3", "note": "Its own record has doubts.", "ωB97M-V": -145.8, "PW6B95-D3(BJ)": -156.3, "PBE0-D3(BJ)": -160.3, "r²SCAN-D4": -157.0}, {"member": "TiF4 + SiHCl → Ti(SiHClF)F3", "note": "Its own record has doubts.", "ωB97M-V": -117.7, "PW6B95-D3(BJ)": -125.6, "PBE0-D3(BJ)": -131.7, "r²SCAN-D4": -129.4}], "agreement": {"margin": 4.0, "all methods": {"on_each_member's_sign": {"agree": 5, "disagree": 0}, "on_each_pair's_order": {"agree": 9, "disagree": 0, "too_close_to_tell": 1}}, "PW6B95-D3(BJ) against ωB97M-V": {"on_each_member's_sign": {"agree": 5, "disagree": 0}, "on_each_pair's_order": {"agree": 10, "disagree": 0}, "mean_difference": -8.26, "mean_absolute_difference_as_percent_of_the_mean_size": 9.2, "mean_absolute_difference_in_changes_between_members_as_percent_of_their_mean_size": 3.9}, "PBE0-D3(BJ) against ωB97M-V": {"on_each_member's_sign": {"agree": 5, "disagree": 0}, "on_each_pair's_order": {"agree": 10, "disagree": 0}, "mean_difference": -14.1, "mean_absolute_difference_as_percent_of_the_mean_size": 15.7, "mean_absolute_difference_in_changes_between_members_as_percent_of_their_mean_size": 5.8}, "r²SCAN-D4 against ωB97M-V": {"on_each_member's_sign": {"agree": 5, "disagree": 0}, "on_each_pair's_order": {"agree": 9, "disagree": 0, "too_close_to_tell": 1}, "mean_difference": -14.3, "mean_absolute_difference_as_percent_of_the_mean_size": 15.8, "mean_absolute_difference_in_changes_between_members_as_percent_of_their_mean_size": 9.0}}}, {"quantity": "the enthalpy of the fastest path's highest saddle over the free reactants at 298 K, in kJ/mol", "methods_and_checks": ["Single points in def2-TZVPD in PySCF, on ωB97X-D3(BJ) structures (or in a few cases ωB97X-V's) that the learned potential OrbMol-v2 proposed, with harmonic thermal terms. Each is one reaction of free molecules in the gas, which was listed by rule, and the pair may react faster in another way. Against measurements on small molecules, ωB97M-V missed three of our five marks. Its reaction enthalpies are off by 7 kJ/mol on average (8%) in 27 cases with no transition metal, which passed, and by 20 (24%) in 14 with one, which missed. Its 16 rates of abstraction are off threefold on average, which passed. Its 12 other rates are off twentyfold, and their changes between like cases by 106%, which missed. The worst are its only two of transition metals: Ti(NMe2)4 with NH3 is ten million times too slow, for no known reason, and Fe(CO)4 with H2, which changes spin, 20,000 times too fast. Its 20 activation energies are off by 7 kJ/mol (42%), which missed. In that order CCSD(T), which lacks that Ti case, is off by 6%, 16%, elevenfold, eightfold and 21%. Four more cases have no calculated rate. Nearly all the rates are of silanes and germanes, and none is of Mo, W, Ru, Rh or Ir, nor of an exchange between centres, a silylation, an addition to an oxo or a transfer of O."], "members": [{"member": "TiF4 + SiCl2 → Ti(SiCl2F)F3", "note": "Its own record has doubts.", "ωB97M-V": 5.0, "PW6B95-D3(BJ)": -1.4, "PBE0-D3(BJ)": -5.1, "r²SCAN-D4": -12.1}, {"member": "TiF4 + SiF2 → Ti(SiF3)F3", "note": "Its own record has doubts.", "ωB97M-V": 13.0, "PW6B95-D3(BJ)": 6.2, "PBE0-D3(BJ)": 2.5, "r²SCAN-D4": -6.1}], "agreement": {"margin": 4.0, "all methods": {"on_each_member's_sign": {"agree": 0, "disagree": 2}, "on_each_pair's_order": {"agree": 1, "disagree": 0}}, "PW6B95-D3(BJ) against ωB97M-V": {"on_each_member's_sign": {"agree": 1, "disagree": 0, "too_close_to_tell": 1}, "on_each_pair's_order": {"agree": 1, "disagree": 0}, "mean_difference": -6.6, "mean_absolute_difference_as_percent_of_the_mean_size": 73.3, "mean_absolute_difference_in_changes_between_members_as_percent_of_their_mean_size": 5.0}, "PBE0-D3(BJ) against ωB97M-V": {"on_each_member's_sign": {"agree": 0, "disagree": 1, "too_close_to_tell": 1}, "on_each_pair's_order": {"agree": 1, "disagree": 0}, "mean_difference": -10.3, "mean_absolute_difference_as_percent_of_the_mean_size": 114.4, "mean_absolute_difference_in_changes_between_members_as_percent_of_their_mean_size": 5.0}, "r²SCAN-D4 against ωB97M-V": {"on_each_member's_sign": {"agree": 0, "disagree": 2}, "on_each_pair's_order": {"agree": 1, "disagree": 0}, "mean_difference": -18.1, "mean_absolute_difference_as_percent_of_the_mean_size": 201.1, "mean_absolute_difference_in_changes_between_members_as_percent_of_their_mean_size": 25.0}}}]}